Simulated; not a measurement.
{"property": "local vibrational modes of a defect", "host": "crystalline InGaZnO₄, with Ga and Zn ordered in rows", "formula": "InGaZnO4", "defect": "an interstitial H paired with an interstitial O", "symbol": "H_i–O_i", "charge": "-1", "space_group_of_the_host": "P2/m", "series": ["Local modes of an interstitial H paired with another defect, in crystalline InGaZnO₄, with Ga and Zn ordered in rows", "Local modes of H_i–O_i in crystalline InGaZnO₄, with Ga and Zn ordered in rows, by charge", "Local modes of H_i–O_i(-1) across hosts"], "method": "Every value is calculated by DFT, and not measured, in the plane-wave PAW program VASP 6.6.1, and is in the meta-GGA r²SCAN unless it's under another method's name. The cell has 84 sites, on the lattice of r²SCAN in our DFT code, with one mean-value k-point, a cutoff of 500 eV and the PAW files Ga_d_GW, H_GW, In_d, O_GW_new and Zn_GW. Its charge has a uniform background, and its forces no correction for that. Each run began with a rough one in PBEsol, from neutral atoms, whose mismatch in charge can set off a BRMIX warning there. The form and spin that it starts from were the lowest at this charge in HSE06, in a search of many sites, shapes and spins in our DFT code, on an earlier build, in which this charge is stable for some Fermi levels. That leaves out states whose carrier spreads into the host's bands. Such a search misses a lower form in about 4% of cases. r²SCAN relaxed that start, and moved each light atom (H#2 and O#1) by ±0.02 Å along three axes. The other force constants began as the perfect supercell's in r²SCAN, with guessed springs for new bonds. Those that a local mode needs were then calculated, by further moves along it, until at least 95% of it lay along calculated moves. That analysis is by our own code. To compare methods, the screened hybrid HSE06 and the GGAs PBEsol and RPBE were each set to relax the defect in that cell, and to move it there along the highest of those modes, up to three (only the highest of a degenerate set), allowing for a small change in their shape. All keep that one lattice. Each method's own would change its values. A stretch's anharmonic levels solve Schrödinger's equation on r²SCAN's curve along that mode alone. That leaves out its coupling to bends, rotation and the neighbours' own motion, which matters most for H between two atoms or in a strong hydrogen bond. There is no dispersion term, spin–orbit coupling, temperature or zero-point expansion of the lattice.", "lab_check": "For modes of H, r²SCAN passed a check against 43 measured lines, mostly stretches, in Si, Ge, III–V and II–VI compounds and oxides. Taking the anharmonic fundamental where one is given, it was 3.3% off on average and 12% at worst, and its changes between defects in one host were 15% off, with the right sign in all 61 that were over 3%. Ten of those stretches have only a harmonic value, which was 5% too high on average. With the same anharmonic shifts, HSE06 was about 4% off (mostly too high), PBEsol 6% (mostly too low) and RPBE 3%. For modes of heavier atoms, r²SCAN passed a check against 45 measured lines in semiconductors, with none in an oxide. It found no mode for one. Its harmonic values of the rest were 2.0% off on average and 9% at worst, and its changes between defects in one host were 8% off, with the right sign in 269 of the 270 that were over 3%. HSE06 was about 2% off, and PBEsol and RPBE 3 to 4% too low. Over both H and heavier atoms, 45 isotope shifts were 4.6% off. Most of the measured lines were read in abstracts, reviews and tables, and no mode in a gap of the host's bands was among them.", "known_error": "In 95 defects in oxides, nitrides and other crystals with wide gaps, a cell of about twice this size changed local modes by 0.5% on average and 2.6% at most, but for one that relaxed otherwise. A 2×2×2 k-mesh changed those of about 120 defects by 0.2% on average and 3% at most. Harder PAW files at 950 eV changed 115 defects' modes by 0.5% on average and 7% at most. Moving every atom changed three defects' by at most 0.2%. A mode near a band's edge can count as local in one cell and not in another, and one can be missed if it's weakly localised, above all in a gap, or if it lies mostly on a displaced neighbour. Under 1,000 cm⁻¹ HSE06's values, which come from its forces, are now and then rough. ", "definitions": "A local mode here lies outside the perfect crystal's phonon bands (over 1% above their top, or in a gap and 2.5% clear of them), and has at least 30% of its kinetic energy on the light atoms and their neighbours. The defect's other atoms may have modes of their own, which are given apart, and only where they were calculated and lie over 2% above the bands. The point group is that of the atoms within about 3 Å of the defect, to 0.05 Å. Modes that it makes degenerate are given as one, at their mean, since the cell's shape and its k-points can split them, and can lower the point group too. Wavenumbers are harmonic unless they're called anharmonic, and are for each element's commonest isotope. Whether a mode shows in infrared absorption or Raman scattering isn't calculated. A light atom's force constants and own wavenumbers are with every other atom held, along its three principal axes, and aren't lines of a spectrum. Its quartiles are those of the wavenumbers among which its kinetic energy along that axis is shared once all atoms move. Inside the host's bands these are rough, since they rest mostly on the perfect crystal's force constants, and are no sharp lines. A small v is a vacancy.", "notes": ["The calculated moves show that the defect has a further mode above the host's bands. It has no value here, as it lies mostly on other atoms, or wasn't calculated in full."], "structure_in_r²SCAN": {"shape": "One O lies between the sites, with 1 H at 0.96 Å, 1 Ga at 1.92 Å, 2 Zn at 1.92 to 1.93 Å and 3 O at 2.36 to 2.40 Å. One H lies between the sites, with 1 O at 0.96 Å. Those two atoms are 0.96 Å apart.", "point_group": "C1, but within 0.15 Å of Cs", "atoms_Å": {"O#1": "0.000 0.000 0.000", "H#2": "-0.066 0.016 0.957", "Ga#3": "1.641 0.945 -0.321", "Zn#4": "0.056 -1.901 -0.273", "Zn#5": "-1.624 0.995 -0.307", "O#6": "2.048 -1.007 -0.582", "O#7": "0.147 2.278 -0.599", "O#8": "-1.579 0.993 1.800"}, "largest_force_left_eV/Å": 0.009}, "electrons_in_r²SCAN": {"net_spin_μB": 0, "least_gap_within_one_spin_at_the_k_point_eV": 2.45, "energies_of_other_net_spins_above_it_unrelaxed_eV": {"2 μB": 2.66}}, "top_of_the_host's_phonon_bands_in_r²SCAN": "697 cm⁻¹, from the force constants of a perfect cell of 168 sites. Those lack the long-range field of the longest longitudinal optical waves, which may lie higher, or in a gap. Without that field a gap among the optical bands can also close, and a mode in it then isn't listed.", "local_modes": [{"r²SCAN_wavenumber_cm⁻¹": 3792, "degeneracy": 1, "lies": "444% above the host's phonon bands", "motion": "It mainly stretches O#1–H#2.", "shares_of_its_kinetic_energy": {"H#2": 0.95, "O#1": 0.05}, "moves_for_a_longest_of_1": {"O#1": "0.00 0.00 -0.06", "H#2": "-0.06 0.01 1.00"}, "changes_of_bonds_with_those_moves": {"O#1–H#2": 1.06}, "isotopes_in_r²SCAN": [{"change": "D in place of H at H#2", "wavenumber_cm⁻¹": 2754, "shift_cm⁻¹": -1037.5, "ratio_of_H's_to_D's": 1.377}, {"change": "¹⁸O in place of ¹⁶O at O#1", "wavenumber_cm⁻¹": 3780, "shift_cm⁻¹": -11.4}], "anharmonic_in_r²SCAN": {"fundamental_cm⁻¹": 3616, "change_from_the_harmonic_%": -4.6, "first_overtone_cm⁻¹": 7056, "fundamental_with_D_cm⁻¹": 2662, "ratio_of_H's_to_D's": 1.359, "change_in_O#1–H#2_in_Å_and_energy_in_eV": ["-0.246 2.978", "-0.123 0.515", "0.000 0.000", "0.123 0.287", "0.246 0.889", "0.370 1.573"]}, "by_method_cm⁻¹": {"r²SCAN": 3792, "HSE06": 3849, "PBEsol": 3592, "RPBE": 3699}, "methods'_range_as_%_of_their_mean": 6.9}, {"r²SCAN_wavenumber_cm⁻¹": 831, "degeneracy": 1, "lies": "19% above the host's phonon bands", "motion": "H#2 moves across its bond to O#1: a bend, or wag.", "shares_of_its_kinetic_energy": {"H#2": 0.7, "O#1": 0.15, "O#7": 0.07}, "moves_for_a_longest_of_1": {"O#1": "-0.08 -0.08 0.00", "H#2": "0.79 0.62 0.04", "O#7": "-0.01 0.08 0.00"}, "changes_of_bonds_with_those_moves": {"O#1–Ga#3": 0.11, "O#1–O#7": 0.16}, "isotopes_in_r²SCAN": [{"change": "D in place of H at H#2", "no_value": "It then mixes with other modes, or no longer counts as local."}, {"change": "¹⁸O in place of ¹⁶O at O#1", "wavenumber_cm⁻¹": 825, "shift_cm⁻¹": -5.9}, {"change": "¹⁸O in place of ¹⁶O at O#7", "wavenumber_cm⁻¹": 829, "shift_cm⁻¹": -1.5}], "by_method_cm⁻¹": {"r²SCAN": 831, "HSE06": 862, "PBEsol": 806, "RPBE": 811}, "methods'_range_as_%_of_their_mean": 6.7}, {"r²SCAN_wavenumber_cm⁻¹": 811, "degeneracy": 1, "lies": "16% above the host's phonon bands", "shares_of_its_kinetic_energy": {"O#6": 0.62, "O#1": 0.18, "O#7": 0.1}, "moves_for_a_longest_of_1": {"O#1": "-0.40 0.36 0.03", "H#2": "-0.20 0.06 0.05", "O#6": "0.83 -0.55 0.11", "O#7": "-0.01 -0.41 -0.04", "O#8": "0.02 -0.01 -0.05"}, "changes_of_bonds_with_those_moves": {"O#1–Ga#3": 0.18, "O#1–Zn#4": 0.4, "O#1–Zn#5": -0.57, "O#1–O#6": 1.44, "O#1–O#7": -0.7}, "isotopes_in_r²SCAN": [{"change": "¹⁸O in place of ¹⁶O at O#1", "wavenumber_cm⁻¹": 804, "shift_cm⁻¹": -6.7}, {"change": "¹⁸O in place of ¹⁶O at O#6", "no_value": "It then mixes with other modes, or no longer counts as local."}], "by_method_cm⁻¹": {"r²SCAN": 811, "HSE06": 809, "PBEsol": 783, "RPBE": 795}, "methods'_range_as_%_of_their_mean": 3.5}, {"r²SCAN_wavenumber_cm⁻¹": 804, "degeneracy": 1, "lies": "15% above the host's phonon bands", "shares_of_its_kinetic_energy": {"O#7": 0.55, "H#2": 0.17, "O#6": 0.1, "O#1": 0.06}, "moves_for_a_longest_of_1": {"O#1": "-0.06 -0.13 0.03", "H#2": "-0.79 -0.62 0.00", "O#6": "0.15 -0.12 0.03", "O#7": "-0.04 0.44 0.07"}, "changes_of_bonds_with_those_moves": {"O#1–Ga#3": 0.13, "O#1–Zn#4": -0.14, "O#1–O#6": 0.17, "O#1–O#7": 0.55}, "isotopes_in_r²SCAN": [{"change": "D in place of H at H#2", "no_value": "It then mixes with other modes, or no longer counts as local."}, {"change": "¹⁸O in place of ¹⁶O at O#1", "wavenumber_cm⁻¹": 801, "shift_cm⁻¹": -3.4}, {"change": "¹⁸O in place of ¹⁶O at O#7", "no_value": "It then mixes with other modes, or no longer counts as local."}]}], "light_atoms_in_r²SCAN": [{"atom": "H#2", "neighbours_Å": {"O#1": 0.96}, "nearest_N_O_or_F_that_it_faces": "O#8, at 1.99 Å from it and 2.59 Å from O#1, with an angle of 119° at the H", "principal_axes": [{"axis": "-0.06 0.01 1.00", "force_constant_eV/Å²": 50.4, "own_wavenumber_cm⁻¹": 3689, "quartiles_cm⁻¹": [3790, 3790, 3790]}, {"axis": "0.79 0.61 0.04", "force_constant_eV/Å²": 2.35, "own_wavenumber_cm⁻¹": 796, "quartiles_cm⁻¹": [800, 830, 830]}, {"axis": "-0.61 0.79 -0.05", "force_constant_eV/Å²": 1.58, "own_wavenumber_cm⁻¹": 653, "quartiles_cm⁻¹": [660, 700, 700]}], "harmonic_zero_point_energy_saved_by_D_meV": 91}, {"atom": "O#1", "neighbours_Å": {"H#2": 0.96, "Ga#3": 1.92, "Zn#4": 1.922, "Zn#5": 1.929, "O#6": 2.356, "O#7": 2.36}, "principal_axes": [{"axis": "-0.11 0.03 0.99", "force_constant_eV/Å²": 52.2, "own_wavenumber_cm⁻¹": 942, "quartiles_cm⁻¹": [230, 290, 410]}, {"axis": "0.34 0.94 0.01", "force_constant_eV/Å²": 23.3, "own_wavenumber_cm⁻¹": 629, "quartiles_cm⁻¹": [560, 630, 700]}, {"axis": "0.94 -0.34 0.11", "force_constant_eV/Å²": 22.6, "own_wavenumber_cm⁻¹": 620, "quartiles_cm⁻¹": [530, 620, 700]}]}], "bonds_by_method_Å": {"H#2···O#8": {"r²SCAN": 1.988, "HSE06": 1.995, "PBEsol": 1.956, "RPBE": 1.979}, "O#1–H#2": {"r²SCAN": 0.96, "HSE06": 0.956, "PBEsol": 0.976, "RPBE": 0.965}}, "host_crystal": {"primitive_cell_Å": ["6.6346 0.0248 0.0275", "-1.6479 2.8543 0.0000", "1.6985 0.9806 8.6074"], "supercell_matrices": {"84 sites": [[1, 2, -1], [0, -2, -1], [-1, 2, 0]]}}, "run_times": ["r²SCAN relaxation, force constants and local modes, in VASP, in the small cell, begun again by direct minimisation as density mixing had failed (86 atoms): 22,417 s on 16 vCPUs (AMD EPYC).", "HSE06 relaxation and displacements, in VASP, in the small cell (86 atoms): 6,658 s on 32 vCPUs (AMD EPYC).", "PBEsol relaxation and displacements, in VASP, in the small cell (86 atoms): 786 s on 16 vCPUs (AMD EPYC).", "RPBE relaxation and displacements, in VASP, in the small cell (86 atoms): 2,356 s on 16 vCPUs (Intel Xeon).", "r²SCAN single point at another spin, in VASP, in the small cell (86 atoms): 308 s on 16 vCPUs (AMD EPYC)."]}